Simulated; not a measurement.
{"reaction": "Cu(hfac)(vtms) + CH3 → Cu(Si(CH2)(CH3)2(CHCH2))(hfac) + CH4", "what": "Abstraction in the gas: CH3 takes H from C.", "abbreviations": {"vtms": "vinyltrimethylsilane, SiC5H12", "hfac": "hexafluoroacetylacetonate, C5HO2F6"}, "about": "One reaction of two uncharged molecules in the gas. The first is a precursor for atomic layer or chemical vapour deposition, a fragment of one or the product of its earlier exchanges, and the other a co-reactant, etchant, by-product or radical that it may meet. Such reactions run where doses overlap, and are only analogues of those on a surface. The reaction was listed by rule, so the same pair may react faster in another way, and its molecules may never have been made. Each is taken as a monomer, though some, such as BH3 and many of Al's, dimerise. Formulas show which atoms are joined, and no multiple bonds.", "method": {"program": "PySCF 2.15.1, in Gaussian basis sets with density fitting. Elements beyond Kr have scalar-relativistic core potentials, and lighter ones no relativity.", "search": "The learned potential OrbMol-v2 searched each molecule's shapes, conformers and spins. It sought the path from random guesses with the bonds half made, and by drawing the free molecules together, and followed each saddle down on both sides. Isomers of one complex are taken to interconvert freely.", "structures": "The lowest few forms of each molecule and the lowest path's saddles were relaxed in ωB97X-D3(BJ), in def2-TZVP with def2-SVP on C and H. So were that path's intermediates, and the reactants' complex and the deepest one where the potential binds them by over 34 kJ/mol, in one whole spin. That functional also gave the harmonic vibrations (by finite differences), the dipoles, the Mayer bond orders and the Hirshfeld charges, whose free atoms are spherical, spin-restricted Hartree–Fock ones.", "energies": "Single points on those structures in def2-TZVPD, with no counterpoise correction. ωB97M-V is the main method, and each molecule has the spin that is lowest in it. Open shells are unrestricted, and so is a singlet saddle, pair's complex or molecule with a partly filled d shell, where ωB97X-D3(BJ) finds that lower. Those states were tested for stability only in that functional, from which the others start. The d⁰ molecules of Cr, Ru and Os were tested too, unless a doubt says otherwise, but are taken as open shells only where all four functionals prefer that by 8 kJ/mol or more, since exact exchange favours it. Other singlet molecules are restricted and untested. r²SCAN has no exact exchange, and usually puts barriers too low. Spin–orbit coupling is left out, but for the levels of free O, OH and halogen atoms, which are from separate first-order PBE0 runs in our DFT code.", "thermal_terms": "Ideal gases at 1 bar, of rigid rotors with unscaled harmonic vibrations, each in one conformer. The entropy of modes under about 100 cm⁻¹ is damped by Grimme's formula. All the methods share these terms.", "rates": "Transition-state theory from the free reactants over each saddle, with Eckart's tunnelling. That is in series with their meeting, as hard spheres 5 Å across, and with the products' parting, by detailed balance with such a meeting (or for a single product, with its falling apart at kT/h). They're forward rates, in the limit of high pressure, with any complex in a steady state. An error of 10 kJ/mol changes one eightfold at 300 °C. The shared entropies' error can be tenfold too, and isn't in the spread."}, "known_errors": ["Against measurements on small molecules, ωB97M-V missed three of our five marks. Its reaction enthalpies are off by 7 kJ/mol on average (8%) in 27 cases with no transition metal, which passed, and by 20 (24%) in 14 with one, which missed. Its 16 rates of abstraction are off threefold on average, which passed. Its 12 other rates are off twentyfold, and their changes between like cases by 106%, which missed. The worst are its only two of transition metals: Ti(NMe2)4 with NH3 is ten million times too slow, for no known reason, and Fe(CO)4 with H2, which changes spin, 20,000 times too fast. Its 20 activation energies are off by 7 kJ/mol (42%), which missed. In that order CCSD(T), which lacks that Ti case, is off by 6%, 16%, elevenfold, eightfold and 21%. Four more cases have no calculated rate. Nearly all the rates are of silanes and germanes, and none is of Mo, W, Ru, Rh or Ir, nor of an exchange between centres, a silylation, an addition to an oxo or a transfer of O.", "In 47 random cases with a rate, most of them small, a separate search from other random starts gave one over ten times higher in 1 (2%), by 300,000 times, and over ten times lower in 2.", "DFT refines only the potential's lowest saddle for a stage, unless that fails. "], "molecules": {"Cu(hfac)(vtms)": {"spin": "singlet", "reacting_bonds": ["C–H 1.10 Å, order 0.92"], "charges_e": ["Cu +0.46", "C -0.23"], "dipole_D": 4.08, "symmetry_number": 1}, "CH3": {"spin": "doublet", "dipole_D": 0.0, "symmetry_number": 6}, "Cu(Si(CH2)(CH3)2(CHCH2))(hfac)": {"spin": "doublet", "charges_e": ["Cu +0.54"], "dipole_D": 3.84, "symmetry_number": 1}, "CH4": {"spin": "singlet", "reacting_bonds": ["C–H 1.10 Å, order 1.00"], "dipole_D": 0.0, "symmetry_number": 12}}, "reaction_enthalpy_at_298_K_kJ_mol": {"ωB97M-V": -14.7, "PW6B95-D3(BJ)": -23.3, "PBE0-D3(BJ)": -13.6, "r²SCAN-D4": -7.3, "range": "16.0 kJ/mol, 109% of their mean size", "signs": "agree"}, "of_which_zero_point_kJ_mol": 7.0, "reaction_entropy_at_298_K_J_mol_K": -2.6, "ωB97M-V_reaction_free_energy_at_1_bar_kJ_mol": {"100 °C": -13.7, "200 °C": -13.3, "300 °C": -12.7, "400 °C": -12.0}, "paths": [{"whole_spin": "doublet", "tries": 224, "path": "The lowest found. A lower one may exist.", "stages": [{"saddle_between": "the reactants' complex and the products' complex, by descents on the potential, whose saddle is like this one", "imaginary_mode_cm-1": "1888i", "enthalpy_over_the_free_reactants_at_298_K_kJ_mol": {"ωB97M-V": 42.8, "PW6B95-D3(BJ)": 32.5, "PBE0-D3(BJ)": 29.5, "r²SCAN-D4": 28.9, "range": "13.9 kJ/mol, 42% of their mean size", "signs": "agree"}, "of_which_zero_point_kJ_mol": -1.4, "entropy_at_298_K_J_mol_K": -151.0, "parting": ["C–H 1.33 Å, order 0.51"], "forming": ["C–H 1.37 Å, order 0.53"], "charge_on_the_first_reactants_atoms_e": 0.0, "spin_on_them": 0.5, "structure_Å": "Cu 0.00 0.00 0.00; C -1.95 0.32 -0.39; H -2.42 0.68 0.53; H -2.32 -0.64 -0.76; C -1.17 1.14 -1.19; H -1.01 2.17 -0.83; Si -0.70 0.76 -2.97; C -0.86 -1.07 -3.25; H -1.80 -1.54 -2.94; H 0.06 -1.70 -2.53; H -0.60 -1.39 -4.27; C 1.05 1.32 -3.28; H 1.34 1.13 -4.33; H 1.15 2.40 -3.10; H 1.77 0.81 -2.63; C -1.88 1.71 -4.07; H -2.92 1.40 -3.90; H -1.81 2.79 -3.88; H -1.64 1.54 -5.13; O 1.93 0.37 -0.15; C 2.79 -0.27 0.50; C 2.61 -1.27 1.47; H 3.48 -1.71 1.94; C 1.34 -1.72 1.85; O 0.21 -1.35 1.43; C 1.24 -2.84 2.91; F 0.48 -2.45 3.94; F 0.68 -3.94 2.37; F 2.44 -3.20 3.41; C 4.24 0.15 0.14; F 4.46 -0.08 -1.17; F 4.42 1.46 0.37; F 5.17 -0.53 0.83; C 1.00 -2.44 -1.86; H 1.90 -1.81 -1.86; H 0.58 -2.63 -0.87; H 1.10 -3.35 -2.47"}], "lowest_complexes_found": [{"what": "the reactants' complex", "enthalpy_over_the_free_reactants_at_298_K_kJ_mol": {"ωB97M-V": -28.3, "PW6B95-D3(BJ)": -29.4, "PBE0-D3(BJ)": -22.5, "r²SCAN-D4": -14.3, "range": "15.1 kJ/mol, 64% of their mean size", "signs": "agree"}, "entropy_at_298_K_J_mol_K": -139.0, "parting": ["C–H 1.10 Å, order 0.92"], "forming": ["C–H 3.51 Å, order 0.00"], "other_bonds_between_the_two": ["Cu–C 1.96 Å, order 0.98"], "charge_on_the_first_reactants_atoms_e": 0.19, "spin_on_them": 0.66}]}], "rates": {"°C": [100, 200, 300, 400], "log10_rate_constant_cm3_per_molecule_and_s": {"ωB97M-V": [-19.2, -18.2, -17.5, -16.9], "PW6B95-D3(BJ)": [-17.8, -17.1, -16.6, -16.1], "PBE0-D3(BJ)": [-17.4, -16.8, -16.3, -15.9], "r²SCAN-D4": [-17.4, -16.8, -16.3, -15.9], "range": [1.8, 1.4, 1.2, 1.0]}, "ωB97M-V_log10_chance_per_collision": [-9.9, -9.1, -8.4, -7.8], "ωB97M-V_limited_at_300_°C_by": "a saddle", "ωB97M-V_tunnelling_factor_at_the_highest_saddle": [14.0, 4.7, 2.8, 2.1]}, "run_times": ["search over shapes, conformers and spins, with the learned potential OrbMol-v2, 2 runs (32 to 33 atoms): 151 to 184 s each on 16 vCPUs (AMD EPYC).", "ωB97X-D3(BJ) relaxations and vibrations, and single points in four functionals, in PySCF, 2 runs (32 to 33 atoms): 8,057 to 17,682 s each on 32 vCPUs (AMD EPYC, Intel Xeon).", "search over shapes, conformers and spins, with the learned potential OrbMol-v2, 2 runs (4 to 5 atoms): 9 to 13 s each on 4 vCPUs (AMD EPYC, Intel Xeon).", "ωB97X-D3(BJ) relaxations and vibrations, and single points in four functionals, in PySCF, 2 runs (4 to 5 atoms): 15 to 17 s each on 4 vCPUs (AMD EPYC).", "search for a reaction's path, with the learned potential OrbMol-v2, 2 runs (37 atoms): 1,213 to 1,547 s each on 16 vCPUs (AMD EPYC, Intel Xeon).", "ωB97X-D3(BJ) saddle search and vibrations, and single points in four functionals, in PySCF (37 atoms): 28,044 s on 32 vCPUs (Intel Xeon).", "ωB97X-D3(BJ) relaxation of a complex, its vibrations, and single points in four functionals, in PySCF (37 atoms): 28,610 s on 32 vCPUs (AMD EPYC)."]}